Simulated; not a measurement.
{"reaction": "TaI5 + AlH3 → TaHI4 + AlH2I", "what": "Exchange of ligands in the gas: I on Ta changes places with H on the Al of AlH3.", "about": "One reaction of two uncharged molecules in the gas. The first is a precursor for atomic layer or chemical vapour deposition, a fragment of one or the product of its earlier exchanges, and the other a co-reactant, etchant, by-product or radical that it may meet. Such reactions run where doses overlap, and are only analogues of those on a surface. The reaction was listed by rule, so the same pair may react faster in another way, and its molecules may never have been made. Each is taken as a monomer, though some, such as BH3 and many of Al's, dimerise. Formulas show which atoms are joined, and no multiple bonds.", "method": {"program": "PySCF 2.15.1, in Gaussian basis sets with density fitting. Elements beyond Kr have scalar-relativistic core potentials, and lighter ones no relativity.", "search": "The learned potential OrbMol-v2 searched each molecule's shapes, conformers and spins. It sought the path from random guesses with the bonds half made, and by drawing the free molecules together, and followed each saddle down on both sides. Isomers of one complex are taken to interconvert freely.", "structures": "The lowest few forms of each molecule and the lowest path's saddles were relaxed in ωB97X-D3(BJ), in def2-TZVP with def2-SVP on C and H. So were that path's intermediates, and the reactants' complex and the deepest one where the potential binds them by over 34 kJ/mol, in one whole spin. That functional also gave the harmonic vibrations (by finite differences), the dipoles, the Mayer bond orders and the Hirshfeld charges, whose free atoms are spherical, spin-restricted Hartree–Fock ones.", "energies": "Single points on those structures in def2-TZVPD, with no counterpoise correction. ωB97M-V is the main method, and each molecule has the spin that is lowest in it. Open shells are unrestricted, and so is a singlet saddle, pair's complex or molecule with a partly filled d shell, where ωB97X-D3(BJ) finds that lower. Those states were tested for stability only in that functional, from which the others start. The d⁰ molecules of Cr, Ru and Os were tested too, unless a doubt says otherwise, but are taken as open shells only where all four functionals prefer that by 8 kJ/mol or more, since exact exchange favours it. Other singlet molecules are restricted and untested. r²SCAN has no exact exchange, and usually puts barriers too low. Spin–orbit coupling is left out, but for the levels of free O, OH and halogen atoms, which are from separate first-order PBE0 runs in our DFT code.", "CCSD(T)": "On restricted Hartree–Fock orbitals with a frozen core, in def2-TZVPP, plus MP2's change on going to def2-QZVPP. It isn't extrapolated to a complete basis. Transition metals' outer s and p shells, and the d shells of Ga to Br and In to I, are correlated in these valence bases with no counterpoise correction, which overbinds their saddles and complexes (by up to 26 kJ/mol, or 39%, in a few tests in MP2).", "thermal_terms": "Ideal gases at 1 bar, of rigid rotors with unscaled harmonic vibrations, each in one conformer. The entropy of modes under about 100 cm⁻¹ is damped by Grimme's formula. All the methods share these terms.", "rates": "Transition-state theory from the free reactants over each saddle, with Eckart's tunnelling. That is in series with their meeting, as hard spheres 5 Å across, and with the products' parting, by detailed balance with such a meeting (or for a single product, with its falling apart at kT/h). They're forward rates, in the limit of high pressure, with any complex in a steady state. An error of 10 kJ/mol changes one eightfold at 300 °C. The shared entropies' error can be tenfold too, and isn't in the spread."}, "known_errors": ["Against measurements on small molecules, ωB97M-V missed three of our five marks. Its reaction enthalpies are off by 7 kJ/mol on average (8%) in 27 cases with no transition metal, which passed, and by 20 (24%) in 14 with one, which missed. Its 16 rates of abstraction are off threefold on average, which passed. Its 12 other rates are off twentyfold, and their changes between like cases by 106%, which missed. The worst are its only two of transition metals: Ti(NMe2)4 with NH3 is ten million times too slow, for no known reason, and Fe(CO)4 with H2, which changes spin, 20,000 times too fast. Its 20 activation energies are off by 7 kJ/mol (42%), which missed. In that order CCSD(T), which lacks that Ti case, is off by 6%, 16%, elevenfold, eightfold and 21%. Four more cases have no calculated rate. Nearly all the rates are of silanes and germanes, and none is of Mo, W, Ru, Rh or Ir, nor of an exchange between centres, a silylation, an addition to an oxo or a transfer of O.", "In 47 random cases with a rate, most of them small, a separate search from other random starts gave one over ten times higher in 1 (2%), by 300,000 times, and over ten times lower in 2.", "DFT refines only the potential's lowest saddle for a stage, unless that fails. "], "molecules": {"TaI5": {"spin": "singlet", "reacting_bonds": ["Ta–I 2.61 Å, order 1.26"], "charges_e": ["Ta +0.34"], "dipole_D": 0.01, "symmetry_number": 6}, "AlH3": {"spin": "singlet", "reacting_bonds": ["Al–H 1.59 Å, order 0.95"], "charges_e": ["Al +0.49"], "dipole_D": 0.0, "symmetry_number": 6}, "TaHI4": {"spin": "singlet", "reacting_bonds": ["Ta–H 1.72 Å, order 0.93"], "charges_e": ["Ta +0.34"], "dipole_D": 0.78, "symmetry_number": 2}, "AlH2I": {"spin": "singlet", "reacting_bonds": ["Al–I 2.45 Å, order 1.20"], "charges_e": ["Al +0.46"], "dipole_D": 1.02, "symmetry_number": 2}}, "reaction_enthalpy_at_298_K_kJ_mol": {"ωB97M-V": -62.2, "PW6B95-D3(BJ)": -45.7, "PBE0-D3(BJ)": -54.4, "r²SCAN-D4": -58.2, "CCSD(T)": -50.1, "range": "16.5 kJ/mol, 30% of their mean size", "signs": "agree"}, "of_which_zero_point_kJ_mol": 6.9, "reaction_entropy_at_298_K_J_mol_K": 29.8, "ωB97M-V_reaction_free_energy_at_1_bar_kJ_mol": {"100 °C": -73.7, "200 °C": -77.1, "300 °C": -80.7, "400 °C": -84.2}, "paths": [{"whole_spin": "singlet", "tries": 64, "path": "The lowest found. A lower one may exist.", "stages": [{"no_barrier": "On the potential the free reactants can fall together into an intermediate with both the old and the new bonds with no barrier. ωB97X-D3(BJ) single points at 25 places on that approach, from +9 to -163 kJ/mol over those molecules in their lowest spins, show none over 4 kJ/mol, though one between two of them wouldn't show, and that functional and basis tend to bind more than ωB97M-V does."}, {"saddle_between": "an intermediate with both the old and the new bonds and the products' complex, by descents in DFT", "imaginary_mode_cm-1": "132i", "enthalpy_over_the_free_reactants_at_298_K_kJ_mol": {"ωB97M-V": -104.5, "PW6B95-D3(BJ)": -113.8, "PBE0-D3(BJ)": -112.0, "r²SCAN-D4": -98.0, "CCSD(T)": -104.4, "range": "15.8 kJ/mol, 15% of their mean size", "signs": "agree"}, "of_which_zero_point_kJ_mol": 12.1, "entropy_at_298_K_J_mol_K": -153.8, "parting": ["Ta–I 2.90 Å, order 0.63", "Al–H 1.86 Å, order 0.24"], "forming": ["Ta–H 1.78 Å, order 0.65", "Al–I 2.58 Å, order 0.71"], "other_bonds_between_the_two": ["Ta–Al 3.18 Å, order 0.23", "I–Al 2.94 Å, order 0.32"], "charge_on_the_first_reactants_atoms_e": 0.14, "structure_Å": "Ta 0.00 0.00 0.00; I 2.37 -0.03 1.11; I 0.66 -0.82 -2.49; I -1.66 0.36 1.99; I -0.26 2.44 -0.86; I 0.02 -2.80 0.75; Al -1.46 -2.49 -1.33; H -1.00 -3.54 -2.41; H -1.48 -0.77 -0.60; H -3.01 -2.30 -1.07"}], "lowest_complexes_found": [{"what": "the products' complex", "enthalpy_over_the_free_reactants_at_298_K_kJ_mol": {"ωB97M-V": -180.1, "PW6B95-D3(BJ)": -177.9, "PBE0-D3(BJ)": -183.8, "r²SCAN-D4": -172.0, "range": "11.8 kJ/mol, 7% of their mean size", "signs": "agree"}, "entropy_at_298_K_J_mol_K": -142.5, "parting": ["Ta–I 4.76 Å, order 0.02", "Al–H 2.12 Å, order 0.11"], "forming": ["Ta–H 1.76 Å, order 0.80", "Al–I 2.48 Å, order 1.13"], "other_bonds_between_the_two": ["Ta–Al 2.92 Å, order 0.34", "Ta–H 1.85 Å, order 0.51", "I–Al 2.59 Å, order 0.68"], "charge_on_the_first_reactants_atoms_e": 0.04}, {"what": "an intermediate with both the old and the new bonds", "enthalpy_over_the_free_reactants_at_298_K_kJ_mol": {"ωB97M-V": -134.8, "PW6B95-D3(BJ)": -145.0, "PBE0-D3(BJ)": -141.2, "r²SCAN-D4": -129.5, "range": "15.5 kJ/mol, 11% of their mean size", "signs": "agree"}, "entropy_at_298_K_J_mol_K": -150.0, "parting": ["Ta–I 2.87 Å, order 0.67", "Al–H 1.70 Å, order 0.38"], "forming": ["Ta–H 1.88 Å, order 0.49", "Al–I 2.59 Å, order 0.68"], "other_bonds_between_the_two": ["Ta–Al 3.13 Å, order 0.23"], "charge_on_the_first_reactants_atoms_e": 0.12}, {"what": "the reactants' complex", "enthalpy_over_the_free_reactants_at_298_K_kJ_mol": {"ωB97M-V": -37.6, "PW6B95-D3(BJ)": -46.4, "PBE0-D3(BJ)": -45.3, "r²SCAN-D4": -39.9, "range": "8.8 kJ/mol, 21% of their mean size", "signs": "agree"}, "entropy_at_298_K_J_mol_K": -126.6, "parting": ["Ta–I 2.75 Å, order 0.90", "Al–H 1.60 Å, order 0.93"], "forming": ["Ta–H 3.87 Å, order 0.00", "Al–I 2.77 Å, order 0.43"], "charge_on_the_first_reactants_atoms_e": 0.33}]}], "rates": {"°C": [100, 200, 300, 400], "log10_rate_constant_cm3_per_molecule_and_s": {"ωB97M-V": [-9.4, -9.3, -9.3, -9.3], "PW6B95-D3(BJ)": [-9.4, -9.3, -9.3, -9.3], "PBE0-D3(BJ)": [-9.4, -9.3, -9.3, -9.3], "r²SCAN-D4": [-9.4, -9.3, -9.3, -9.3], "CCSD(T)": [-9.4, -9.3, -9.3, -9.3], "range": [0.0, 0.0, 0.0, 0.0]}, "ωB97M-V_log10_chance_per_collision": [0.0, 0.0, 0.0, 0.0], "ωB97M-V_limited_at_300_°C_by": "the reactants' meeting, so this is only a ceiling, and the need to line up can make the real rate far lower", "ωB97M-V_tunnelling_factor_at_the_highest_saddle": [1.0, 1.0, 1.0, 1.0]}, "doubts": ["Some of these results are doubtful; see the notes after them."], "notes_on_the_results": {"doubts": ["Its highest saddle lies below the free reactants in electronic energy, where transition-state theory overstates the rate."]}, "run_times": ["search over shapes, conformers and spins, with the learned potential OrbMol-v2, 4 runs (4 to 6 atoms): 10 to 24 s each on 4 vCPUs (AMD EPYC, Intel Xeon).", "ωB97X-D3(BJ) relaxations and vibrations, and single points in four functionals, in PySCF, 2 runs (6 atoms): 664 to 1,069 s each on 8 vCPUs (AMD EPYC).", "ωB97X-D3(BJ) relaxations and vibrations, and single points in four functionals, in PySCF, 2 runs (4 atoms): 15 to 39 s each on 4 vCPUs (AMD EPYC).", "search for a reaction's path, with the learned potential OrbMol-v2 (10 atoms): 176 s on 16 vCPUs (AMD EPYC).", "ωB97X-D3(BJ) single points along a path, in PySCF (10 atoms): 617 s on 16 vCPUs (AMD EPYC).", "ωB97X-D3(BJ) saddle search and vibrations, and single points in four functionals, in PySCF (10 atoms): 3,139 s on 16 vCPUs (Intel Xeon).", "ωB97X-D3(BJ) relaxation of a complex, its vibrations, and single points in four functionals, in PySCF, 3 runs (10 atoms): 1,480 to 1,846 s each on 16 vCPUs (AMD EPYC, Intel Xeon).", "CCSD(T) in a triple-zeta basis, and MP2 in that and a quadruple-zeta one, in PySCF, 2 runs (6 to 10 atoms): 3,998 to 7,166 s each on 32 vCPUs (AMD EPYC, Intel Xeon).", "CCSD(T) in a triple-zeta basis, and MP2 in that and a quadruple-zeta one, in PySCF, 2 runs (4 atoms): 7 to 31 s each on 4 vCPUs (AMD EPYC).", "CCSD(T) in a triple-zeta basis, and MP2 in that and a quadruple-zeta one, in PySCF (6 atoms): 2,129 s on 16 vCPUs (Intel Xeon)."]}